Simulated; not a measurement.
{"subject": "Segregation of Si to the Σ11 (113)[1-10] symmetric tilt boundary of Mo (bcc)", "series": ["Guests at the Σ11 (113)[1-10] symmetric tilt boundary of Mo (bcc), in which the guest changes", "Si at the grain boundaries of Mo (bcc), in which the boundary changes", "Si at the Σ11 (113)[1-10] symmetric tilt boundary of bcc metals, in which the host changes"], "method": "Plane-wave PAW r²SCAN, at a cutoff of 450 eV, with no spin–orbit coupling, zero-point energy or entropy. The periodic cell has 168 sites and one guest for every 0.99 nm² of the boundary, 10.0 Å from its images. Its size is fixed, and its second boundary, whose atoms are held, is 13.6 Å away. The learned potential PET-MAD proposed forms at the boundary from 80 starts. r²SCAN relaxed 7 of those forms, mostly the likeliest to be lowest. The perfect crystal, in a cell of 128 sites, was searched likewise. The starts had the guest both on sites and in holes, and an atom that it replaces goes to the perfect crystal. A guest beside a vacancy wasn't tried, and a large one may lie lower there. Relaxations ran to 0.015 eV/Å, looser than the program's default, on 4 k-points with a Gaussian smearing of 0.25 eV. Each energy is a single point on 22 k-points, at a smearing of 0.15 eV, with a search for lower electronic states, extrapolated to no smearing. In those the program solves a few k-points and interpolates to the rest, which isn't its default, and the search's trials take a coarser mesh. The other cells' meshes are about as dense. The other methods are such single points on r²SCAN's lowest structures, scaled to their own volume of Mo: PBEsol (300 eV, lengths × 0.9932) and RPBE (300 eV, lengths × 1.008). Neighbours are an element's atoms up to 1.25 times as far as its nearest. A segregation energy is a form's energy less that of the guest's lowest form in the perfect crystal, so a negative one means that the boundary binds it. Whether the guest would dissolve or precipitate isn't tested.", "known_errors": "In our tests on 14 cases in metals, twice the area moved the lowest segregation energy by 0.04 eV on average (6% of the mean size, and at most 0.20 eV), and the change in the work of separation by 0.05 eV on average (5% of the mean size, and at most 0.39 eV). Harder searches on other potentials found a form over 0.05 eV lower, in the bulk or at the boundary, in none of 40 random cases, and on the faces in 1 of 40.", "lab_check": "This sort missed its lab check, of segregation energies in metals. Differences between guests' enthalpies in one metal were off by 0.43 eV, or 139% of their measured size. The median of three of our higher-energy boundaries stood for a polycrystal. Ours is the lowest site's energy at 0 K, while a measurement is made hot, and averages over many sites.", "clean_boundary": {"method": "r²SCAN", "crystal": "bcc", "sigma": 11, "disorientation_deg": 50.48, "energy_J_m2": 2.032, "excess_volume_A": 0.28, "work_of_separation_J_m2": 4.6, "roomiest_hole_radius_A": 2.22, "roomiest_hole_radius_in_the_bulk_A": 1.76, "repeat_in_coincidence_cells": 1, "found_by": "A search of 5,109 trials on interatomic potentials, ranked by the learned PET-MAD, varied the grains' slide, the boundary's number of atoms and its repeat, at the crystal's composition. r²SCAN relaxed the lowest candidates, and this is the lowest of those that ended soundly, or the simplest that ties with it."}, "in_the_perfect_crystal": [{"form": "in place of Mo", "r²SCAN": {"site_without_the_guest": {"neighbours": "14 Mo at a mean 2.91 Å", "Voronoi_volume_A3": 15.6}, "guest_to_neighbours_A": {"Mo": [2.74, 2.74, 2.74, 2.74, 2.74, 2.74, 2.74, 2.74, 3.11, 3.11, 3.11, 3.11, 3.11, 3.11]}, "guest_Voronoi_volume_A3": 15.6, "largest_move_of_the_host_A": 0.04, "guest_Bader_charge_e": -0.56}}], "at_the_boundary": [{"form": "in place of Mo, 0.2 Å from the plane (the tightest site)", "such_places_per_nm2": 3.04, "r²SCAN": {"site_without_the_guest": {"neighbours": "11 Mo at a mean 2.77 Å", "Voronoi_volume_A3": 15.1}, "guest_to_neighbours_A": {"Mo": [2.49, 2.52, 2.63, 2.63, 2.63, 2.63, 2.63, 2.84, 2.87, 2.93, 2.93]}, "guest_Voronoi_volume_A3": 14.0, "largest_move_of_the_host_A": 0.17, "guest_Bader_charge_e": -0.64, "segregation_energy_eV": -1.39}}, {"form": "in place of Mo, 1.5 Å from the plane", "such_places_per_nm2": 3.04, "r²SCAN": {"site_without_the_guest": {"neighbours": "11 Mo at a mean 2.80 Å", "Voronoi_volume_A3": 15.4}, "guest_to_neighbours_A": {"Mo": [2.52, 2.57, 2.64, 2.64, 2.64, 2.65, 2.78, 2.86, 2.86, 3.05, 3.06]}, "guest_Voronoi_volume_A3": 14.8, "largest_move_of_the_host_A": 0.15, "guest_Bader_charge_e": -0.57, "segregation_energy_eV": -0.65}}, {"form": "in place of Mo, 1.1 Å from the plane", "such_places_per_nm2": 3.04, "r²SCAN": {"site_without_the_guest": {"neighbours": "11 Mo at a mean 2.83 Å", "Voronoi_volume_A3": 15.8}, "guest_to_neighbours_A": {"Mo": [2.53, 2.56, 2.64, 2.64, 2.65, 2.65, 2.78, 2.86, 2.99, 3.08, 3.08]}, "guest_Voronoi_volume_A3": 15.1, "largest_move_of_the_host_A": 0.33, "guest_Bader_charge_e": -0.56, "segregation_energy_eV": -0.57}}, {"form": "in place of Mo, 2.0 Å from the plane", "such_places_per_nm2": 3.04, "r²SCAN": {"site_without_the_guest": {"neighbours": "8 Mo at a mean 2.75 Å", "Voronoi_volume_A3": 16.6}, "guest_to_neighbours_A": {"Mo": [2.47, 2.53, 2.68, 2.69, 2.69, 2.78, 2.98, 2.98, 3.0]}, "guest_Voronoi_volume_A3": 16.3, "largest_move_of_the_host_A": 0.12, "guest_Bader_charge_e": -0.55, "segregation_energy_eV": -0.34}}, {"form": "interstitial, 0.2 Å from the plane", "such_places_per_nm2": 6.07, "r²SCAN": {"nearest_site_of_the_clean_cell_A": 1.77, "guest_to_neighbours_A": {"Mo": [2.39, 2.41, 2.45, 2.48, 2.52, 2.53, 2.67, 2.86]}, "guest_Voronoi_volume_A3": 13.8, "largest_move_of_the_host_A": 0.73, "guest_Bader_charge_e": -0.61, "segregation_energy_eV": -0.28}}, {"form": "interstitial, 1.1 Å from the plane", "such_places_per_nm2": 3.04, "r²SCAN": {"nearest_site_of_the_clean_cell_A": 1.64, "guest_to_neighbours_A": {"Mo": [2.33, 2.49, 2.52, 2.52, 2.53, 2.56, 2.76, 2.77]}, "guest_Voronoi_volume_A3": 14.2, "largest_move_of_the_host_A": 0.7, "guest_Bader_charge_e": -0.42, "segregation_energy_eV": 0.01}}, {"form": "in place of Mo, 0.4 Å from the plane (the roomiest site)", "such_places_per_nm2": 3.04, "r²SCAN": {"site_without_the_guest": {"neighbours": "10 Mo at a mean 3.01 Å", "Voronoi_volume_A3": 19.8}, "guest_off_that_site_A": 0.41, "guest_to_neighbours_A": {"Mo": [2.67, 2.7, 2.78, 2.78, 2.78, 3.02, 3.02, 3.06, 3.06, 3.16]}, "guest_Voronoi_volume_A3": 19.4, "largest_move_of_the_host_A": 0.07, "guest_Bader_charge_e": -0.43, "segregation_energy_eV": 0.46}}], "lowest_form": {"segregation_energy_eV": {"r²SCAN": -1.39, "PBEsol": -1.25, "RPBE": -1.26}, "agreement": "The methods agree on the sign. In r²SCAN, PBEsol and RPBE the boundary binds the guest. They span 0.14 eV, or 10% of the largest."}, "cohesion": {"method": "The cell is parted at the weakest cut that was found for the clean boundary (others may be as weak) by 13 Å of vacuum, with a dipole correction, and relaxed. The change in the work of separation is the guest's energy on the faces less that in its lowest form at the boundary (Rice and Wang's measure), so a positive one strengthens it and a negative one embrittles it. This is ideal brittle parting, with no plasticity, and it matters only as far as the guest gathers there. r²SCAN relaxed 3 of the potential's forms on the faces. Some places that would also draw an added Mo atom out of the perfect crystal aren't counted for an added guest.", "lab_check": "This sort passed its lab check, of the sign of a guest's effect on cohesion in metals. Most of those measurements are loose, and the size of the change is unchecked.", "with_the_guest_in_its_lowest_form_on_or_just_under_either_face": {"form": "in place of Mo, in the outermost plane of a face", "r²SCAN": {"site_without_the_guest": {"neighbours": "5 Mo at a mean 2.65 Å"}, "guest_to_neighbours_A": {"Mo": [2.52, 2.57, 2.57, 2.59, 2.77, 3.13, 3.13]}, "largest_move_of_the_host_A": 0.09, "guest_Bader_charge_e": -0.63, "change_in_work_function_eV": 0.07, "segregation_energy_eV": -1.67}, "change_in_work_of_separation_eV_per_guest": {"r²SCAN": -0.28, "PBEsol": -0.26, "RPBE": -0.25}, "at_this_coverage": {"r²SCAN": {"J_m2": -0.05, "percent_of_the_clean_work": -1.0}}, "agreement": "The methods agree on the sign. In r²SCAN, PBEsol and RPBE it lowers the work of separation of the boundary. They span 0.03 eV, or 11% of the largest."}, "with_the_guest_left_where_that_cut_finds_it": {"form": "in place of Mo, in the outermost plane of a face", "r²SCAN": {"site_without_the_guest": {"neighbours": "5 Mo at a mean 2.65 Å"}, "guest_to_neighbours_A": {"Mo": [2.52, 2.57, 2.57, 2.59, 2.78, 3.13, 3.13]}, "largest_move_of_the_host_A": 0.1, "guest_Bader_charge_e": -0.63, "change_in_work_function_eV": 0.06, "segregation_energy_eV": -1.65}, "change_in_work_of_separation_eV_per_guest": {"r²SCAN": -0.26, "PBEsol": -0.25, "RPBE": -0.24}, "at_this_coverage": {"r²SCAN": {"J_m2": -0.04, "percent_of_the_clean_work": -0.9}}, "agreement": "The methods agree on the sign. In r²SCAN, PBEsol and RPBE it lowers the work of this parting, which isn't the easiest. They span 0.02 eV, or 8% of the largest."}}, "structure": {"about": "The lowest form at the boundary, relaxed in r²SCAN, in Å, from the guest outwards. The boundary is normal to z.", "cell": [[6.684, 7.389, 0.0], [-6.684, 7.389, 0.0], [0.0, 0.0, 27.151]], "atoms": "Si 0.00 0.00 0.00; Mo 0.00 -1.39 -2.06; Mo 0.00 -1.48 2.03; Mo -2.21 0.59 1.28; Mo 2.21 0.59 1.28; Mo 2.21 0.64 -1.28; Mo -2.21 0.65 -1.28; Mo 0.00 2.63 0.03; Mo 0.00 1.28 2.54; Mo 0.00 1.38 -2.52; Mo -2.08 -2.04 0.23; Mo 2.08 -2.04 0.24; Mo -2.22 -0.68 -3.48; Mo 2.22 -0.68 -3.48; Mo 2.22 -0.78 3.48; Mo -2.22 -0.78 3.48; Mo 0.00 -3.99 -1.44; Mo -2.24 3.33 1.48; Mo 2.24 3.33 1.48; Mo 2.23 3.41 -1.42; Mo -2.23 3.41 -1.42; Mo 0.00 -4.09 1.50; Mo 4.45 -0.13 -0.01; Mo -4.45 -0.14 -0.01; Mo 0.00 0.03 -4.88; Mo 0.00 -0.07 4.89; Mo 0.00 3.95 2.90; Mo 2.23 -3.34 -2.85; Mo -2.23 -3.34 -2.85; Mo 0.00 4.04 -2.85; Mo -2.23 1.97 3.96; Mo 2.23 1.97 3.96; Mo -2.23 2.08 -3.92; Mo 2.23 2.08 -3.92; Mo 2.22 -3.44 2.91; Mo -2.22 -3.44 2.91; Mo 0.00 -2.69 -4.37; Mo 4.46 -1.41 -2.14; Mo -4.46 -1.41 -2.14; Mo 4.45 -1.49 2.11; Mo -4.45 -1.49 2.11; Mo 0.00 -2.78 4.40; Mo 2.23 -4.74 0.02; Mo -2.23 -4.74 0.02; Mo 0.00 5.26 0.19; Mo 4.45 1.30 2.58; Mo -4.45 1.30 2.58; Mo -4.45 1.40 -2.55; Mo 4.45 1.40 -2.55; Mo 0.00 2.61 5.35; Mo 0.00 2.70 -5.33; Mo 2.22 -2.01 -5.80; Mo -2.22 -2.01 -5.80; Mo 2.22 -2.11 5.82; Mo -2.23 -2.11 5.82; Mo 0.00 -5.30 -3.94; Mo 4.45 0.03 -4.89; Mo -4.45 0.03 -4.89; Mo 4.45 -0.07 4.90; Mo -4.45 -0.07 4.90; Mo 2.23 0.69 -6.29; Mo -2.23 0.69 -6.29; Mo 2.23 0.58 6.30; Mo -2.23 0.58 6.30; Mo 0.00 -5.41 3.98; Mo 2.23 4.61 4.39; Mo -2.23 4.61 4.39; Mo 2.23 4.70 -4.38; Mo -2.23 4.70 -4.38; Mo 0.00 -6.72 -1.28; Mo 0.00 -6.78 1.29; Mo 0.00 -1.33 -7.25; Mo 0.00 -1.43 7.26; Mo -2.23 -4.68 -5.35; Mo 2.23 -4.68 -5.35; Mo 0.00 6.62 3.47; Mo -2.23 -4.78 5.37; Mo 2.23 -4.78 5.37; Mo 0.00 6.71 -3.48; Mo 0.00 5.28 5.82; Mo 0.00 1.37 -7.74; Mo 2.22 3.27 6.79; Mo -2.23 3.27 6.79; Mo 0.00 1.27 7.76; Mo 0.00 -4.02 -6.77; Mo 2.23 3.37 -6.77; Mo -2.23 3.37 -6.77; Mo 0.00 5.38 -5.80; Mo 0.00 -4.11 6.80; Mo 4.46 -1.33 -7.25; Mo -4.46 -1.33 -7.25; Mo 4.45 -1.43 7.27; Mo -4.46 -1.43 7.27; Mo 2.23 -0.67 -8.66; Mo -2.23 -0.67 -8.66; Mo 2.23 -0.78 8.67; Mo -2.23 -0.78 8.67; Mo 4.45 1.27 7.76; Mo -4.46 1.27 7.76; Mo 4.45 1.37 -7.74; Mo -4.46 1.37 -7.74; Mo 0.00 3.93 8.21; Mo 2.23 -3.36 -8.19; Mo -2.23 -3.36 -8.19; Mo 0.00 4.03 -8.19; Mo 2.23 -3.46 8.21; Mo -2.23 -3.46 8.21; Mo 0.00 -6.70 -6.29; Mo 0.00 -6.81 6.31; Mo 2.23 1.94 9.18; Mo -2.23 1.94 9.18; Mo 2.23 2.03 -9.17; Mo -2.23 2.03 -9.17; Mo 0.00 -2.72 -9.60; Mo 0.00 -2.82 9.63; Mo 0.00 -0.07 10.08; Mo 0.00 0.03 -10.08; Mo 0.00 -5.36 -9.17; Mo 0.00 -5.45 9.19; Mo 2.23 4.56 9.63; Mo -2.23 4.56 9.63; Mo 2.23 4.67 -9.59; Mo -2.23 4.67 -9.59; Mo 0.00 6.61 8.67; Mo 0.00 6.72 -8.67; Mo 0.00 2.70 -10.66; Mo 4.46 -0.07 10.08; Mo -4.46 -0.07 10.08; Mo 4.45 0.03 -10.09; Mo -4.46 0.03 -10.09; Mo 0.00 2.60 10.72; Mo 2.23 -2.05 -10.99; Mo -2.23 -2.05 -10.99; Mo -2.23 -2.15 11.01; Mo 2.23 -2.15 11.01; Mo 2.23 0.66 11.43; Mo -2.23 0.66 11.43; Mo 2.23 0.75 -11.46; Mo -2.23 0.75 -11.46; Mo 2.23 -4.69 -10.66; Mo -2.23 -4.69 -10.66; Mo 2.23 -4.79 10.72; Mo -2.23 -4.79 10.72; Mo 0.00 5.24 11.01; Mo 0.00 5.34 -10.99; Mo 0.00 -1.34 -12.28; Mo 0.00 -1.41 12.29; Mo -2.23 3.34 -12.08; Mo 2.23 3.34 -12.08; Mo 0.00 -4.05 -12.08; Mo 2.23 3.25 12.15; Mo -2.23 3.25 12.15; Mo 0.00 -4.14 12.15; Mo 4.46 -1.34 -12.28; Mo -4.46 -1.34 -12.28; Mo 4.46 -1.41 12.29; Mo -4.46 -1.41 12.29; Mo 0.00 -6.64 -11.46; Mo 0.00 -6.73 11.43; Mo 0.00 1.37 -13.34; Mo 2.23 -0.59 13.56; Mo -2.23 -0.59 13.56; Mo 0.00 4.01 -13.55; Mo 4.46 1.37 -13.34; Mo -4.46 1.37 -13.34; Mo 2.23 -3.38 -13.55; Mo -2.23 -3.38 -13.55; Mo 0.00 6.79 13.56"}, "run_times": ["relaxations with the learned potential PET-MAD, which propose the guest's sites, 3 runs (128 to 168 atoms): 60 to 328 s each on 16 vCPUs (AMD EPYC, Intel Xeon).", "r²SCAN relaxation, 4 runs (128 to 129 atoms): 150 to 218 s each on 8 vCPUs (AMD EPYC).", "r²SCAN single point, with a search for lower electronic states, in the DFT code, 2 runs (128 to 168 atoms): 340 to 1,569 s each on 16 vCPUs (AMD EPYC).", "r²SCAN single point, with a search for lower electronic states, in the DFT code, 11 runs (128 to 169 atoms): 38 to 145 s each on one H200.", "PBEsol stresses of the perfect crystal, for its lattice, in the DFT code (1 atoms): 5 s on 16 vCPUs (AMD EPYC).", "PBEsol single point, with a search for lower electronic states, in the DFT code, 3 runs (128 to 168 atoms): 22 to 42 s each on one H200.", "PBEsol single point, with a search for lower electronic states, in the DFT code, 4 runs (128 to 168 atoms): 144 to 813 s each on 16 vCPUs (AMD EPYC, Intel Xeon).", "RPBE stresses of the perfect crystal, for its lattice, in the DFT code (1 atoms): 4 s on 16 vCPUs (AMD EPYC).", "RPBE single point, with a search for lower electronic states, in the DFT code, 3 runs (128 to 168 atoms): 19 to 32 s each on one H200.", "RPBE single point, with a search for lower electronic states, in the DFT code, 4 runs (128 to 168 atoms): 100 to 1,262 s each on 16 vCPUs (AMD EPYC, Intel Xeon).", "r²SCAN relaxation, 9 runs (168 to 169 atoms): 397 to 639 s each on 16 vCPUs (AMD EPYC).", "r²SCAN relaxation, 7 runs (168 atoms): 17 to 22 s each on one H200."]}